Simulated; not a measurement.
{"series": "Reactions of Hf(N(CH3)2)3Cp in the gas: abstraction at C–H", "what_changes": "the other molecule", "about": "These values are gathered from the members' own records, and the series may have further members that aren't given here. A pair of members is compared in the methods that have both. The methods disagree on it if two put it in opposite orders, each by more than any stated margin, and it's otherwise too close to tell if one is within that margin. Signs are counted likewise. A percentage is null where the mean size is within the margin. Agreement between methods doesn't show that they're right.", "quantities": [{"quantity": "the reaction's enthalpy at 298 K, in kJ/mol", "methods_and_checks": ["Single points in def2-TZVPD in PySCF, on ωB97X-D3(BJ) structures (or in a few cases ωB97X-V's) that the learned potential OrbMol-v2 proposed, with harmonic thermal terms. Each is one reaction of free molecules in the gas, which was listed by rule, and the pair may react faster in another way. Against measurements on small molecules, ωB97M-V missed three of our five marks. Its reaction enthalpies are off by 7 kJ/mol on average (8%) in 27 cases with no transition metal, which passed, and by 20 (24%) in 14 with one, which missed. Its 16 rates of abstraction are off threefold on average, which passed. Its 12 other rates are off twentyfold, and their changes between like cases by 106%, which missed. The worst are its only two of transition metals: Ti(NMe2)4 with NH3 is ten million times too slow, for no known reason, and Fe(CO)4 with H2, which changes spin, 20,000 times too fast. Its 20 activation energies are off by 7 kJ/mol (42%), which missed. In that order CCSD(T), which lacks that Ti case, is off by 6%, 16%, elevenfold, eightfold and 21%. Four more cases have no calculated rate. Nearly all the rates are of silanes and germanes, and none is of Mo, W, Ru, Rh or Ir, nor of an exchange between centres, a silylation, an addition to an oxo or a transfer of O."], "members": [{"member": "Hf(N(CH3)2)3Cp + CH3 → Hf(CH3NCH2)(N(CH3)2)2Cp + CH4 (Cp is cyclopentadienyl, C5H5)", "ωB97M-V": -72.5, "PW6B95-D3(BJ)": -80.5, "PBE0-D3(BJ)": -70.4, "r²SCAN-D4": -68.4}, {"member": "Hf(N(CH3)2)3Cp + H → Hf(CH3NCH2)(N(CH3)2)2Cp + H2 (Cp is cyclopentadienyl, C5H5)", "ωB97M-V": -64.9, "PW6B95-D3(BJ)": -72.3, "PBE0-D3(BJ)": -59.3, "r²SCAN-D4": -77.2}, {"member": "Hf(N(CH3)2)3Cp + OH → Hf(CH3NCH2)(N(CH3)2)2Cp + H2O (Cp is cyclopentadienyl, C5H5)", "ωB97M-V": -123.4, "PW6B95-D3(BJ)": -127.7, "PBE0-D3(BJ)": -122.2, "r²SCAN-D4": -126.8}], "agreement": {"margin": 4.0, "all methods": {"on_each_member's_sign": {"agree": 3, "disagree": 0}, "on_each_pair's_order": {"agree": 2, "disagree": 1}}, "PW6B95-D3(BJ) against ωB97M-V": {"on_each_member's_sign": {"agree": 3, "disagree": 0}, "on_each_pair's_order": {"agree": 3, "disagree": 0}, "mean_difference": -6.57, "mean_absolute_difference_as_percent_of_the_mean_size": 7.6, "mean_absolute_difference_in_changes_between_members_as_percent_of_their_mean_size": 6.3}, "PBE0-D3(BJ) against ωB97M-V": {"on_each_member's_sign": {"agree": 3, "disagree": 0}, "on_each_pair's_order": {"agree": 3, "disagree": 0}, "mean_difference": 2.97, "mean_absolute_difference_as_percent_of_the_mean_size": 3.4, "mean_absolute_difference_in_changes_between_members_as_percent_of_their_mean_size": 7.5}, "r²SCAN-D4 against ωB97M-V": {"on_each_member's_sign": {"agree": 3, "disagree": 0}, "on_each_pair's_order": {"agree": 2, "disagree": 1}, "mean_difference": -3.87, "mean_absolute_difference_as_percent_of_the_mean_size": 7.6, "mean_absolute_difference_in_changes_between_members_as_percent_of_their_mean_size": 28.0}}}, {"quantity": "the enthalpy of the fastest path's highest saddle over the free reactants at 298 K, in kJ/mol", "methods_and_checks": ["Single points in def2-TZVPD in PySCF, on ωB97X-D3(BJ) structures (or in a few cases ωB97X-V's) that the learned potential OrbMol-v2 proposed, with harmonic thermal terms. Each is one reaction of free molecules in the gas, which was listed by rule, and the pair may react faster in another way. Against measurements on small molecules, ωB97M-V missed three of our five marks. Its reaction enthalpies are off by 7 kJ/mol on average (8%) in 27 cases with no transition metal, which passed, and by 20 (24%) in 14 with one, which missed. Its 16 rates of abstraction are off threefold on average, which passed. Its 12 other rates are off twentyfold, and their changes between like cases by 106%, which missed. The worst are its only two of transition metals: Ti(NMe2)4 with NH3 is ten million times too slow, for no known reason, and Fe(CO)4 with H2, which changes spin, 20,000 times too fast. Its 20 activation energies are off by 7 kJ/mol (42%), which missed. In that order CCSD(T), which lacks that Ti case, is off by 6%, 16%, elevenfold, eightfold and 21%. Four more cases have no calculated rate. Nearly all the rates are of silanes and germanes, and none is of Mo, W, Ru, Rh or Ir, nor of an exchange between centres, a silylation, an addition to an oxo or a transfer of O."], "members": [{"member": "Hf(N(CH3)2)3Cp + CH3 → Hf(CH3NCH2)(N(CH3)2)2Cp + CH4 (Cp is cyclopentadienyl, C5H5)", "ωB97M-V": 30.1, "PW6B95-D3(BJ)": 15.2, "PBE0-D3(BJ)": 12.7, "r²SCAN-D4": 12.2}, {"member": "Hf(N(CH3)2)3Cp + H → Hf(CH3NCH2)(N(CH3)2)2Cp + H2 (Cp is cyclopentadienyl, C5H5)", "ωB97M-V": 6.9, "PW6B95-D3(BJ)": -5.5, "PBE0-D3(BJ)": -8.0, "r²SCAN-D4": -24.5}], "agreement": {"margin": 4.0, "all methods": {"on_each_member's_sign": {"agree": 1, "disagree": 1}, "on_each_pair's_order": {"agree": 1, "disagree": 0}}, "PW6B95-D3(BJ) against ωB97M-V": {"on_each_member's_sign": {"agree": 1, "disagree": 1}, "on_each_pair's_order": {"agree": 1, "disagree": 0}, "mean_difference": -13.7, "mean_absolute_difference_as_percent_of_the_mean_size": 73.8, "mean_absolute_difference_in_changes_between_members_as_percent_of_their_mean_size": 10.8}, "PBE0-D3(BJ) against ωB97M-V": {"on_each_member's_sign": {"agree": 1, "disagree": 1}, "on_each_pair's_order": {"agree": 1, "disagree": 0}, "mean_difference": -16.2, "mean_absolute_difference_as_percent_of_the_mean_size": 87.3, "mean_absolute_difference_in_changes_between_members_as_percent_of_their_mean_size": 10.8}, "r²SCAN-D4 against ωB97M-V": {"on_each_member's_sign": {"agree": 1, "disagree": 1}, "on_each_pair's_order": {"agree": 1, "disagree": 0}, "mean_difference": -24.6, "mean_absolute_difference_as_percent_of_the_mean_size": 133.2, "mean_absolute_difference_in_changes_between_members_as_percent_of_their_mean_size": 58.2}}}]}